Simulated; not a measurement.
{"formula": "BaRhSi2", "space_group": "Cmcm", "property": "plasma frequency and Fermi velocity", "method": {"name": "r²SCAN", "program": "The DFT code and BoltzTraP2 26.3.1", "known_error": "In our tests on 28 metals, its plasma frequencies missed the measured ones by 13% in the median and were mostly too high, most of all in the magnets Fe and FeSn, at 1.7 and 2.6 times the measured."}, "notes": ["BoltzTraP2 interpolated the bands from 1400 irreducible k-points. The sums over the Fermi surface are at 300 K, without spin–orbit coupling. The plasma frequency is Drude's, unscreened. All electrons are taken to have one mean free path λ, which isn't calculated. Correlations that make electrons heavier are left out."], "caution": "The crystal's structure or ground state is in some doubt; see the notes after the results.", "values": {"plasma_frequency_eV": 4.1, "rms_fermi_velocity_1e5_m_per_s": 6.27, "resistivity_times_mean_free_path_1e-16_ohm_m2": 19.5, "lowest_plasma_frequency_eV": 2.52, "highest_plasma_frequency_eV": 5.34, "resistivity_times_mean_free_path_along_best_axis_1e-16_ohm_m2": 12.1, "resistivity_times_mean_free_path_along_worst_axis_1e-16_ohm_m2": 40.0}, "structure": {"cell": {"a": 4.029, "b": 12.56, "c": 6.846}, "sites": [["Ba", "4c", 0, 0.0522, 0.25], ["Rh", "4c", 0, 0.7836, 0.25], ["Si", "8f", 0, 0.3146, 0.0569]], "relaxed_in": "r²SCAN", "starting_structure": "a guess, made by putting other elements into a known structure and scaling its cell"}, "ground_state": {"method": "r²SCAN", "program": "dft", "energy_above_hull_meV_per_atom": 54, "magnetic_order": "none"}, "notes_on_the_results": {"notes": ["The plasma frequency is 5.34 eV along a, 3.96 along c and 2.52 along b, with a root mean square of 4.10. On their own k-mesh, these sums have 0.36 states per eV and atom at the Fermi level.", "The resistivity times λ is 12.1 × 10⁻¹⁶ Ω m² along a, 21.5 along c and 40.0 along b, with a harmonic mean of 19.5.", "The remaining notes are on the crystal's structure and ground state.", "The crystal's relaxation moved far from the starting structure."]}, "run_times": {"this_property": ["r²SCAN single point with band energies (8 atoms, 240 k-points, bands at 88 k-points): 16 s on 4 vCPUs (AMD EPYC).", "r²SCAN single point with band energies, 6 runs (8 atoms, 240 k-points): from 7 s (bands at 220 k-points) to 16 s (bands at 1,400 k-points) on 16 vCPUs (AMD EPYC), summing to 62 s.", "BoltzTraP2, band interpolation and Boltzmann transport, 4 runs (8 atoms, 5 bands): from 4 s (88 irreducible k-points) to 12 s (1,400 irreducible k-points) on 4 vCPUs (AMD EPYC), summing to 28 s.", "Together these used 19 vCPU-minutes."]}}